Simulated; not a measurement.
{"formula": "SrNi2S3", "space_group": "P4_12_12", "property": "orbital make-up of the electronic states", "method": {"name": "r²SCAN, with Löwdin's projections of the states", "program": "our DFT code", "known_error": "In our tests on 61 crystals, our DFT code and VASP agreed within 0.05 eV on a centre and 1 point on a share nine times in ten, but another choice of orbitals often changes a share by 10 to 60% of itself, and typically moves a centre by 0.1 eV, or by 0.3 for an early metal's d and 0.7 for a metal's p."}, "notes": ["Our DFT code projects the states on free atoms' orbitals, made orthogonal by Löwdin's method, and our own script averages over energy, so counts and shares are approximate.", "A shell's centre is the mean energy of the middle 80% of its filled states, over all its element's atoms, and its marks are the means around their 10% and 90% points. Its count includes its share of the bonds, so a formally empty shell has one too.", "Energies are from the valence-band top, and states are counted down to −12 eV, or −17 for S 3p. A shell may have gaps between its marks, so its centre is a mean and needn't be a level. Weight in a distant band can pull a mark far out, and the centre too.", "The shares of the highest filled and the lowest empty state are means over any states that are degenerate with them. Those within 0.3 eV can differ, since a flatter band nearby can outweigh that state.", "The rest of the states lies in shells that aren't named, such as most elements' outer s, or in no orbital, as between the atoms. Most metals' empty p shells aren't projected on, so their neighbours' counts and shares take in part of that weight.", "The empty d shell of Sr is projected on for the shares, and not for the counts.", "The d shell of Sr is wide enough to take in part of the neighbours' states, so its weight in the filled states can be too high."], "values": {"filled_shells": {"Ni 3d": {"electrons_per_atom": 8.7, "centre_eV": -1.6, "lower_mark_eV": -4.1, "upper_mark_eV": -0.6}, "S 3p": {"electrons_per_atom": 4.8, "centre_eV": -3.57, "lower_mark_eV": -5.9, "upper_mark_eV": -1.0}}, "shares_within_0.3_eV_of_the_valence_band_top_percent": {"Ni 3d": 65, "S 3p": 29, "Sr 4d": 4, "the rest": 2}, "shares_within_0.3_eV_of_the_conduction_band_bottom_percent": {"Ni 3d": 58, "S 3p": 24, "Sr 4d": 6, "the rest": 12}, "shares_of_the_highest_filled_state_percent": {"Ni 3d": 62, "S 3p": 36, "Sr 4d": 1, "the rest": 1}, "shares_of_the_lowest_empty_state_percent": {"Ni 3d": 61, "S 3p": 20, "Sr 4d": 7, "the rest": 12}}, "structure": {"cell": {"a": 6.4, "c": 11.767}, "sites": [["Sr", "4a", 0.2028, 0.2028, 0], ["Ni", "8b", 0.0021, 0.2502, 0.3754], ["S", "4a", 0.7475, 0.7475, 0], ["S", "8b", 0.1927, 0.2516, 0.7476]], "relaxed_in": "r²SCAN", "starting_structure": "a guess, made by putting other elements into a known structure and scaling its cell"}, "ground_state": {"method": "r²SCAN", "program": "our DFT code", "energy_above_hull_meV_per_atom": 83, "magnetic_order": "none"}, "notes_on_the_results": {"notes": ["The remaining notes are on the crystal's structure and ground state.", "At its size, the gap in r²SCAN is typically 20 to 40% too narrow, by our tests, and can be under half the real one."]}, "run_times": {"this_property": ["Our DFT code, r²SCAN single point with density of states, 2 runs (24 atoms, 75 k-points, 405-point k-mesh for the density of states): 70 s each on 16 vCPUs (AMD EPYC).", "Of these, the runs added for the analysis of the shells (methods run: r²SCAN) used 19 vCPU-minutes.", "Of these, the runs added for the analysis of the band edges (methods run: r²SCAN) used 19 vCPU-minutes.", "A calculation may also rest on runs that weren't added for it."]}}